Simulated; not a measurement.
{"formula": "CsCaHfF7", "space_group": "Cmcm", "property": "lattice thermal conductivity", "of": {"temperature_K": 300}, "method": {"name": "harmonic phonons by finite displacements in r²SCAN", "program": "Our DFT code for the forces and phonopy 4.13 for the interpolation, with our own scripts for the force constants and sums", "known_error": "In our tests of r²SCAN, 11 of 136 crystals with a measured structure had an imaginary mode, and in 7 crystals whose lowest mode was at 20i to 73i cm⁻¹, VASP's lay within 9 cm⁻¹ of it."}, "notes": ["Wavevectors q are in the reciprocal axes of the conventional cell. After ≡ comes the shortest equivalent one.", "The values leave out spin–orbit coupling.", "The remaining notes are on the crystal's structure and ground state.", "The gap of a halide in r²SCAN is typically 25 to 35% too narrow, by our tests."], "values": {"conductivity_W_per_m_K": null}, "structure": {"cell": {"a": 6.869, "b": 11.378, "c": 8.607}, "sites": [["Cs", "4a", 0, 0, 0], ["Ca", "4c", 0, 0.3102, 0.25], ["Hf", "4c", 0, 0.692, 0.25], ["F", "4c", 0, 0.5121, 0.25], ["F", "8f", 0, 0.3016, 0.5155], ["F", "8g", 0.1752, 0.8429, 0.25], ["F", "8g", 0.2078, 0.1441, 0.25]], "relaxed_in": "r²SCAN", "starting_structure": "a guess, made by putting other elements into another crystal's structure, and relaxing or resizing it with learned potentials"}, "ground_state": {"method": "r²SCAN", "program": "our DFT code", "energy_above_hull_meV_per_atom": 0, "magnetic_order": "none"}, "notes_on_the_results": {"notes": ["No conductivity was calculated, since the Boltzmann equation needs every phonon to be real.", "There are imaginary modes at 1 of the 6 wavevectors that were calculated. The lowest calculated mode is 11i cm⁻¹ at the zone-boundary point q = (1, 0, 0) ≡ (0, 1, 0). It has 73% of its kinetic energy on Cs and 27% on F, and moves the atoms mostly along a. Cs moves furthest. So the crystal would probably distort at 0 K, unless zero-point motion prevents it. Heat can make such a structure stable, which harmonic phonons can't show."]}, "run_times": {"this_property": ["Our DFT code, r²SCAN single point, 23 runs (20 atoms, 32 k-points): 26 to 46 s each on 4 vCPUs (Intel Xeon), summing to 14 min.", "Our DFT code, r²SCAN single point, 67 runs (40 atoms, 16 k-points): 13 to 42 s each on 16 vCPUs (Intel Xeon), summing to 28 min.", "Our DFT code, r²SCAN DFPT permittivity and Born charges with their ground state (20 atoms, 36 k-points, further k-points of its own for the field's response): 22 s on 16 vCPUs (Intel Xeon).", "phonopy, phonon spectrum and thermal properties from given force constants (20 atoms): 3 s on 4 vCPUs (AMD EPYC).", "phonopy, phonon density of states from given force constants (20 atoms): 2 s on 4 vCPUs (AMD EPYC).", "Together these used 8.5 vCPU-hours."]}}